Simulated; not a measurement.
{"material": "amorphous Si₇₄Sc₂₆ oxide", "family": "silicate, aluminate and oxynitride glasses", "design": {"Al": 0, "Mg": 0, "Sr": 0, "La": 0, "Y": 0, "Sc": 26, "Ta": 0, "Ti": 0, "nitrogen": 0}, "nominal_atomic_percent": {"Si": 25.78, "Sc": 9.06, "O": 65.16}, "method": "One small cell of this glass, which a learned potential quenched from the melt. r²SCAN in the DFT code relaxed the atoms without spin, in a cell whose volume the potential had set, and HSE06 was run on the result. A gap lies between a cell's highest filled and lowest empty levels at Γ, so tail and defect states count. The formation energy is from the elements' crystals and O₂ and N₂ molecules, with no correction. The quench is many orders of magnitude faster than any real melt's, and the glass has no hydrogen or pores, so a deposited film may be denser or lighter. This composition may crystallise or unmix when it is really melted.", "check_against_measurements": "None of these values has been checked against measurements.", "atoms_in_the_cell": {"O": 54, "Sc": 8, "Si": 21}, "shows_crystalline_order": false, "formation_energy_ev_per_atom": -3.089, "r2scan_gap_ev": 4.268, "hse06_gap_ev": 5.626, "relaxation": {"converged": true, "steps": 6, "energy_change_ev": -0.107, "largest_force_left_ev_per_angstrom": 0.054}, "structure_from_the_learned_potential": {"cubic_cell_side_angstrom": 10.63, "positions_angstrom": {"O": [[2.441, 7.072, 2.367], [8.915, 4.703, 1.722], [2.676, 5.269, 8.347], [10.559, 2.717, 6.034], [0.809, 0.623, 0.357], [7.125, 8.922, 10.3], [4.93, 5.616, 6.985], [5.806, 7.274, 1.192], [0.367, 2.017, 8.657], [3.469, 7.246, 10.044], [4.064, 4.033, 4.149], [10.308, 9.356, 9.569], [0.737, 8.748, 1.236], [5.557, 10.386, 1.266], [0.934, 6.596, 9.581], [2.568, 4.912, 0.327], [3.374, 8.278, 7.68], [7.429, 0.685, 2.899], [1.439, 4.326, 2.725], [2.176, 2.168, 4.347], [6.936, 7.472, 6.541], [2.829, 3.852, 6.407], [5.946, 10.274, 5.965], [4.808, 6.814, 3.633], [2.666, 6.365, 5.711], [2.937, 2.497, 1.46], [4.799, 9.638, 9.496], [2.701, 9.823, 2.459], [9.731, 7.078, 2.733], [9.366, 4.997, 4.357], [10.578, 5.3, 7.322], [3.279, 10.045, 5.406], [4.913, 0.437, 3.647], [8.828, 9.869, 7.498], [9.432, 7.328, 8.18], [8.08, 2.19, 8.083], [0.614, 3.199, 0.422], [6.035, 6.83, 9.029], [7.888, 6.341, 0.083], [0.955, 8.475, 3.953], [9.122, 1.67, 10.461], [2.286, 9.536, 9.806], [9.429, 9.716, 3.192], [9.183, 7.936, 5.164], [9.877, 1.768, 3.253], [8.635, 0.48, 5.24], [6.488, 8.854, 3.277], [9.617, 4.897, 9.674], [4.374, 1.82, 5.761], [7.541, 5.222, 7.34], [6.638, 0.973, 9.908], [0.622, 8.946, 7.063], [7.316, 6.296, 3.195], [7.444, 3.594, 10.355]], "Sc": [[2.273, 8.504, 6.085], [3.163, 5.791, 3.643], [0.943, 3.541, 7.457], [0.182, 3.253, 4.054], [9.362, 1.289, 6.987], [7.614, 9.278, 5.944], [8.835, 6.081, 6.175], [2.986, 1.058, 2.761]], "Si": [[6.069, 7.288, 2.814], [10.008, 8.903, 8.061], [6.334, 6.296, 7.502], [4.631, 0.255, 5.328], [3.516, 8.678, 9.214], [8.429, 4.821, 0.161], [2.456, 6.029, 9.818], [10.286, 6.041, 8.761], [1.795, 8.512, 2.459], [7.773, 2.124, 9.656], [3.353, 5.424, 6.851], [0.892, 9.683, 10.575], [0.08, 1.885, 10.28], [3.413, 2.944, 5.103], [6.054, 10.168, 10.352], [1.91, 3.731, 1.265], [8.83, 5.74, 2.986], [6.135, 10.376, 2.757], [9.949, 8.309, 3.777], [8.895, 0.567, 3.628], [6.675, 7.349, 10.437]]}}, "structure_relaxed_by_dft": {"cubic_cell_side_angstrom": 10.63, "positions_angstrom": {"O": [[2.473, 7.085, 2.393], [8.919, 4.698, 1.718], [2.673, 5.282, 8.357], [10.565, 2.732, 6.033], [0.803, 0.61, 0.34], [7.115, 8.918, 10.321], [4.932, 5.599, 6.998], [5.764, 7.294, 1.2], [0.315, 1.957, 8.611], [3.439, 7.27, 10.044], [4.046, 4.064, 4.192], [10.286, 9.366, 9.568], [0.77, 8.714, 1.204], [5.555, 10.412, 1.27], [0.92, 6.577, 9.591], [2.581, 4.921, 0.35], [3.426, 8.293, 7.656], [7.451, 0.704, 2.897], [1.377, 4.299, 2.691], [2.176, 2.185, 4.339], [6.962, 7.431, 6.54], [2.799, 3.83, 6.436], [5.946, 10.266, 5.969], [4.865, 6.874, 3.706], [2.689, 6.357, 5.72], [2.911, 2.487, 1.48], [4.797, 9.627, 9.516], [2.687, 9.846, 2.429], [9.748, 7.073, 2.742], [9.341, 4.995, 4.348], [10.556, 5.277, 7.344], [3.275, 10.067, 5.383], [4.939, 0.445, 3.652], [8.838, 9.863, 7.5], [9.418, 7.321, 8.187], [8.092, 2.184, 8.095], [0.663, 3.193, 0.314], [6.017, 6.855, 9.03], [7.841, 6.328, 0.105], [0.957, 8.491, 3.941], [9.124, 1.682, 10.482], [2.255, 9.549, 9.721], [9.432, 9.716, 3.174], [9.167, 7.952, 5.156], [9.9, 1.757, 3.249], [8.652, 0.464, 5.238], [6.517, 8.875, 3.25], [9.588, 4.903, 9.686], [4.375, 1.826, 5.754], [7.538, 5.211, 7.378], [6.65, 0.963, 9.896], [0.64, 8.909, 7.077], [7.326, 6.314, 3.158], [7.428, 3.59, 10.355]], "Sc": [[2.298, 8.512, 6.089], [3.246, 5.84, 3.682], [0.925, 3.507, 7.467], [0.192, 3.248, 4.026], [9.363, 1.29, 6.991], [7.605, 9.265, 5.965], [8.794, 6.085, 6.174], [3.028, 1.056, 2.777]], "Si": [[6.085, 7.316, 2.812], [10.013, 8.888, 8.06], [6.33, 6.28, 7.522], [4.639, 0.264, 5.333], [3.509, 8.687, 9.197], [8.403, 4.819, 0.168], [2.445, 6.031, 9.828], [10.27, 6.036, 8.767], [1.807, 8.512, 2.453], [7.779, 2.12, 9.671], [3.352, 5.403, 6.866], [0.892, 9.676, 10.554], [0.079, 1.858, 10.249], [3.401, 2.954, 5.114], [6.055, 10.168, 10.366], [1.9, 3.721, 1.255], [8.836, 5.746, 2.972], [6.155, 10.394, 2.758], [9.954, 8.311, 3.776], [8.905, 0.559, 3.63], [6.643, 7.354, 10.452]]}}, "run_times": ["a learned potential's quench at 7 K/ps in LAMMPS, 4 melts to a run, 4 runs (399 atoms): 3,112 to 3,226 s each on 4 vCPUs (AMD EPYC).", "a learned potential's quench of 6 small cells in LAMMPS (83 atoms): 220 s on 4 vCPUs (AMD EPYC).", "r²SCAN relaxation, 6 runs (78 to 83 atoms): 28 to 65 s each on 16 vCPUs (AMD EPYC, Intel Xeon).", "r²SCAN single point, 6 runs (78 to 83 atoms): 6 to 11 s each on 16 vCPUs (AMD EPYC).", "HSE06 single point, 6 runs (78 to 83 atoms): 12 to 20 s each on 16 vCPUs (AMD EPYC)."]}